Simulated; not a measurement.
{"formula": "Ra2AtBrF2", "space_group": "P4mm", "property": "relaxed structure and formation energy", "method": {"name": "r²SCAN+rVV10", "program": "our DFT code", "known_error": "On compounds with a large volume per atom in our tests, it missed measured formation enthalpies by 0.06 eV per atom and volumes by 1.7% on average."}, "notes": ["A learned potential took the relaxation's first steps, and DFT finished it. No distortion of lower symmetry was looked for, except any that an order of spins or orbitals brings, so the crystal may be unstable against one.", "The values with spin–orbit coupling rest on a further run, with no atom moved. All the others leave it out. In our tests on six compounds, our DFT code and VASP differed by 0.01 eV per atom on average in the coupling's effect on the formation energy.", "The hull is built from a list of measured and predicted phases of these elements, in the same method. Most of those were relaxed by a learned potential and then loosely by DFT, which in a few left the potential's cell as it was.", "A label such as Ra1 counts that element's sites, in the structure's order.", "Our list of phases has no other structure of this formula, so none was compared.", "Nearly all the compounds of At and Ra from which the hull is built are copies of like elements' compounds, so a missing competing phase is likelier than usual.", "Spin–orbit coupling, left out unless a result names it, is strong in At. In our r²SCAN tests it raised four astatides' formation energies by 0.2 eV per At atom, lowered KAtF₄'s by as much, and narrowed the astatides' gaps by up to 0.9 eV.", "The gap of a halide in r²SCAN+rVV10 is typically 25 to 35% too narrow, by our tests.", "With spin–orbit coupling a gap in r²SCAN+rVV10 is usually too narrow, so it needn't be nearer the real one than the gap without."], "structure": {"cell": {"a": 4.713, "c": 8.145}, "sites": [["Ra", "1a", 0, 0, 0], ["Ra", "1b", 0.5, 0.5, 0.3444], ["At", "1a", 0, 0, 0.5453], ["Br", "1b", 0.5, 0.5, 0.8658], ["F", "2c", 0.5, 0, 0.1792]], "relaxed_in": "r²SCAN+rVV10", "before_relaxation": {"source": "a guess, made by putting other elements into another crystal's structure, with its cell estimated from like compounds, by learned potentials and a fit to DFT's volumes", "space_group": "P4mm", "cell": {"a": 4.837, "c": 8.251}, "sites": [["Ra", "1a", 0, 0, 0], ["Ra", "1b", 0.5, 0.5, 0.3425], ["At", "1a", 0, 0, 0.544], ["Br", "1b", 0.5, 0.5, 0.8596], ["F", "2c", 0.5, 0, 0.1763]]}}, "values": {"formation_energy_eV_per_atom": -3.198, "energy_above_hull_meV_per_atom": 17, "band_gap_eV": 4.4, "gap_is_direct": true, "least_direct_gap_eV": 4.4, "density_g_per_cm3": 7.16, "volume_Å3_per_atom": 30.16, "magnetic_order": "none", "formation_energy_with_spin_orbit_eV_per_atom": -3.158, "band_gap_with_spin_orbit_eV": 3.58, "least_direct_gap_with_spin_orbit_eV": 3.58, "dimensions_of_bonding": 3, "is_polar": true, "nearest_neighbours_Å": {"Ra–F": 2.71, "Br–F": 3.47, "Ra–At": 3.7}, "neighbours": {"Ra1": "4 F at 2.77 Å, 4 Br at 3.51 Å and 1 At at 3.70 Å [1 more At at 4.44 Å]", "Ra2": "4 F at 2.71 Å, 4 At at 3.71 Å and 2 Br at 3.90 and 4.25 Å", "At": "5 Ra (1 at 3.70 and 4 at 3.71 Å)", "Br": "4 F at 3.47 Å and 6 Ra (4 at 3.51, 1 at 3.90 and 1 at 4.25 Å)", "F": "4 Ra (2 at 2.71 and 2 at 2.77 Å)"}, "lowest_mixture_of_other_formulas": [{"formula": "RaAtF", "space_group": "P4/nmm", "share_of_atoms": 0.5, "formation_energy_eV_per_atom": -3.028, "structure_is_by_analogy": true}, {"formula": "RaBrF", "space_group": "P4/nmm", "share_of_atoms": 0.5, "formation_energy_eV_per_atom": -3.401, "structure_is_by_analogy": true}], "energy_above_that_mixture_meV_per_atom": 17}, "notes_on_the_results": {"notes": ["Through its 4 Br and 4 F, Ra1 shares faces with 8 Ra, and corners with 8 Ra. Through its 2 Br and 4 F, Ra2 shares faces with 4 Ra, and corners with 10 Ra (Ra–F/Br–Ra 108 to 180°). That count leaves out At.", "The formation energy is relative to bcc Ra, solid At₂ (a calculated form, as the solid has never been made), solid Br₂ and F₂ molecules.", "The relaxed crystal is itself among the listed phases, one built by analogy with a form of Ba₂IBrF₂.", "Astatine and radium have no stable isotopes, so this crystal is radioactive.", "No moments survive from a start with parallel spins.", "The band gap is direct, at Γ."]}, "run_times": {"relaxation_and_ground_state": ["The learned potential PET-MAD, first guess at the structure, which DFT may not use (6 atoms): 27 s on 4 vCPUs (Intel Xeon).", "Our DFT code, r²SCAN+rVV10 single point, 3 runs (6 atoms): from 11 s (36 k-points) to 40 s (75 k-points, spin-polarised) on 4 vCPUs (Intel Xeon), summing to 71 s.", "Our DFT code, r²SCAN+rVV10 relaxation (6 atoms, 75 k-points, 9 steps): 2.1 min on 4 vCPUs (Intel Xeon).", "Our DFT code, r²SCAN+rVV10 single point with band energies, 2 runs (6 atoms, 75 k-points): 11 s (bands at 3 k-points) and 22 s (bands at 58 k-points) on 4 vCPUs (Intel Xeon).", "Our DFT code, r²SCAN+rVV10+SOC single point with band energies (6 atoms, 36 k-points, bands at 10 k-points): 52 s on 4 vCPUs (Intel Xeon).", "Our DFT code, r²SCAN+rVV10+SOC single point with band energies (6 atoms, 36 k-points, with a search for the band edges over many further k-points): 59 s on 16 vCPUs (Intel Xeon).", "Together these used 36 vCPU-minutes."]}}